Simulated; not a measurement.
{"material": "R-3m Pt₃Te₄(0001) on Pnma YF₃(101)", "family": "metals on semiconductors and insulators", "design": {"substrate": "YF3", "film": "Pt3Te4", "fit": 1}, "method": "One abrupt interface between two stoichiometric slabs in vacuum, at 0 K, with the film strained to the substrate. Indices are on the axes of each space group's standard setting. Each crystal was relaxed beforehand in r²SCAN+rVV10 in VASP. The learned potential PET-MAD ranked its faces and endings, and with D3 chose the arrangement, and but for magnetic metals and some other magnets set the film's thinning and inner displacements and each slab's far face, which DFT holds as they are. r²SCAN+rVV10 in our DFT code (PAW, 480 eV, dipole correction) relaxed up to 6 Å on each side of the interface, and the same atoms of each slab alone, for up to three pairs of endings. The values are those of the pair with the highest work of separation less the cost of its two cuts, which is the potential's less what the bare slabs gain in DFT. Band edges are those of the unstrained bulk crystals in HSE06, plus any spin–orbit shift from r²SCAN in VASP, lined up by the atoms' potentials in each slab's middle, and followed to the interface along any field there.", "check_against_measurements": {"summary": "The barriers were compared with published measurements on 249 pairs, whatever face was measured and with a pair's two barriers related by its measured gap, and were 0.45 eV off for electrons and 0.53 for holes (root mean square), with the largest misses on wide gaps. Their differences between two substrates under one metal beat predicting none, though for electrons only narrowly without the gaps of over 5 eV, but those between two metals on one substrate didn't: they were 0.44 eV off against 0.38, though 70% of those measured at 0.2 eV or more had the right sign. The works were compared with those of 62 pairs, mostly from liquid drops on ceramics or glass and then raised by 28% (the median by which the solid metals' calculated surface energies exceed their liquids' measured surface tensions), and were 0.76 J/m² too high on average, most of all on nitrides, SiC and diamond, and their differences were worse than predicting none (1.04 against 0.54 J/m²). The dipole is unchecked. Where two metals' barriers were calculated to differ by 0.65 eV or more, the measured difference was typically a third of that, so a ranking of metals is the calculation's, and may not hold in real contacts. The 25 electron barriers that were calculated at 0.6 eV or less, with 1.5 eV or more for holes, were 0.5 eV too low on average. About a fifth of the library was added after this comparison: most of its magnets, ordered alloys and semimetals, every crystal of over 24 atoms, and those with Pr, Nd or a noble gas. Eleven electron barriers with those metals, seven of them Cr's, were then 0.77 eV off, or 0.43 without Cr on BN, which was 2.2 eV too low. Three more were stopped unfinished.", "properties": {"electron barrier": {"bar": "missed, with an error in a change of substrate of 0.63 eV, against a bar of 0.40 and 1.31 for predicting no change", "least_change_taken_as_resolved": "0.65 eV"}, "hole barrier": {"bar": "missed, with an error in a change of substrate of 0.80 eV, against a bar of 0.40 and 1.71 for predicting no change", "least_change_taken_as_resolved": "0.8 eV"}}, "failed": {"a barrier's change between two metals on one substrate": "an error of 0.44 eV, against a bar of 0.40 and 0.38 for predicting no change", "work of separation": "an error in a change of 1.04 J/m², against a bar of 0.45 and 0.54 for predicting no change"}}, "known_limit": "Against measurements of liquid metals on crystals with a gap, this method's works of separation did worse than predicting no change. They are those of ideal, clean faces, and can be many times the measured ones, above all on diamond, SiC and nitrides.", "warnings": ["Nothing tests how far the two crystals would react in time, or whether this interface could be grown. Other faces, endings or oxygen contents can give very different values."], "caution": "Some of these results are doubtful; see the notes after them.", "substrate": {"formula": "YF3", "space_group": "Pnma", "lattice_lengths_A": [6.37, 6.835, 4.34], "face": "(101)", "cells_in_the_ending": 1, "outer_planes_before_relaxing": "F, F at 0.6 Å, F₂ at 1.0 Å, Y at 1.3 Å (the cut goes through a plane of F₂, and leaves it partly filled, with F)", "on_the_relaxed_bare_face": "each element's outermost atom lies at a depth of 0.0 Å for F and 1.3 Å for Y", "hse06_gap_eV": 10.31, "r2scan_rvv10_gap_without_spin_orbit_coupling_eV": 8.72, "spin_orbit_coupling_included": true, "bare_ionisation_energy_eV": 10.91, "bare_electron_affinity_eV": 0.6}, "film": {"formula": "Pt3Te4", "space_group": "R-3m", "lattice_lengths_A": [3.997, 3.997, 36.232], "face": "(0001)", "cells_in_the_ending": 1, "outer_planes_before_relaxing": "Te, Pt at 1.2 Å, Pt at 2.7 Å", "on_the_relaxed_bare_face": "each element's outermost atom lies at a depth of 0.0 Å for Te and 1.3 Å for Pt", "note": "The lattice lengths are the unstrained crystal's, and the bare levels the strained film's.", "bare_work_function_eV": 4.73}, "fit": "4 cells of Pt₃Te₄(0001) on 1 of YF₃(101), with [10-10] along [010], in 52.7 Å² and 124 atoms; the film is strained by −1.3% and −3.6% in the plane and +3.9% along its normal", "values": {"electron_barrier_eV": 4.45, "hole_barrier_eV": 5.87, "work_of_separation_J_per_m2": 0.33, "shortest_distance_across_A": 3.03, "interface_dipole_eV": -0.32}, "standard_errors": {}, "definitions": {"electron_barrier_eV": "The substrate's conduction edge less the Fermi level.", "hole_barrier_eV": "The Fermi level less the substrate's valence edge.", "work_of_separation_J_per_m2": "The energy to part the interface into two relaxed slabs, with the film still strained.", "shortest_distance_across_A": "The shortest distance between an atom of the substrate and one of the film.", "interface_dipole_eV": "How far joining raises the film's levels against the substrate's, from where a common vacuum level puts them."}, "search": ["the learned potential PET-MAD, with D3's dispersion, relaxed 32 placings of 2 pairs of endings, and has a work of separation of 0.35 J/m² for this one", "YF₃ ends, before relaxing and in one cell of its face, in F, F at 0.6 Å, F₂ at 1.0 Å, Y at 1.3 Å (the cut goes through a plane of F₂, and leaves it partly filled, with F)", "Pt₃Te₄ ends, before relaxing and in one cell of its face, in Te, Pt at 1.2 Å, Pt at 2.7 Å"], "other_endings": ["in the same DFT with Pt₃Te₄ ending in Te, Pt at 1.4 Å, Te at 2.8 Å, which ranks 0.03 J/m² behind: electron barrier 4.30 eV, hole barrier 6.02 eV, dipole −0.26 eV and work of separation 0.30 J/m², with a bare work function of 4.64 eV for Pt₃Te₄ and Te–F nearest across (its joined cell's furthest atom, of F, moved 0.27 Å)"], "bonding": "shortest distance across 3.03 Å (Te–F, the film's atom first); contacts within 1.17 times their covalent radii and 0.7 Å of both atoms' shortest: Te–Y 1.9 per nm² at 3.48 Å", "structure": {"cell_A": [[6.835, 0.0, 0.0], [0.0, 7.708, 0.0], [0.0, 0.0, 48.0]], "symbols": "F F F F Y Y F F F F Y Y F F F F F F F F Y Y F F F F Y Y F F F F F F F F Y Y F F F F Y Y F F F F F F F F Y Y F F F F Y Y F F F F F F F F Y Y F F F F Y Y F F F F F F F F Y Y F F F F Y Y F F F F Te Pt Te Te Pt Pt Te Te Pt Te Te Pt Pt Te Te Pt Te Te Pt Pt Te Te Pt Te Te Pt Pt Te", "substrate_atoms": 96, "positions_from_the_learned_potential_A": [[1.71, 5.77, 7.13], [1.71, 2.04, 7.67], [3.79, 0.32, 7.9], [6.47, 0.32, 7.9], [1.71, 4.05, 8.47], [1.71, 7.63, 8.57], [3.89, 3.42, 8.69], [6.36, 3.42, 8.69], [3.09, 5.75, 9.25], [0.33, 5.75, 9.25], [5.13, 1.41, 9.24], [5.13, 4.99, 9.87], [2.98, 1.25, 10.09], [0.44, 1.25, 10.08], [5.13, 7.21, 10.48], [1.71, 3.67, 10.66], [5.13, 2.98, 11.03], [1.71, 7.03, 11.36], [3.86, 5.31, 11.7], [6.39, 5.31, 11.7], [1.71, 1.48, 11.96], [1.71, 5.08, 12.47], [3.86, 0.91, 12.51], [6.39, 0.91, 12.51], [2.99, 3.23, 12.87], [0.43, 3.23, 12.87], [5.13, 6.76, 12.94], [5.13, 2.6, 13.39], [2.99, 6.51, 13.72], [0.43, 6.51, 13.72], [5.13, 4.8, 14.11], [1.71, 1.16, 14.26], [5.13, 0.53, 14.72], [1.71, 4.6, 14.87], [3.85, 2.89, 15.27], [6.4, 2.89, 15.27], [1.71, 6.79, 15.59], [1.71, 2.63, 16.04], [3.85, 6.17, 16.11], [6.4, 6.17, 16.11], [2.99, 0.78, 16.46], [0.43, 0.78, 16.46], [5.13, 4.32, 16.53], [5.13, 0.16, 16.98], [2.99, 4.06, 17.3], [0.43, 4.06, 17.3], [5.13, 2.35, 17.7], [1.71, 6.43, 17.85], [5.13, 5.79, 18.31], [1.71, 2.16, 18.46], [3.85, 0.45, 18.85], [6.4, 0.45, 18.85], [1.71, 4.35, 19.18], [1.71, 0.19, 19.63], [3.85, 3.72, 19.7], [6.4, 3.72, 19.7], [2.99, 6.05, 20.05], [0.43, 6.05, 20.05], [5.13, 1.88, 20.12], [5.13, 5.42, 20.57], [2.99, 1.62, 20.89], [0.43, 1.62, 20.89], [5.13, 7.62, 21.28], [1.71, 3.98, 21.44], [5.13, 3.35, 21.89], [1.71, 7.42, 22.05], [3.85, 5.71, 22.44], [6.4, 5.71, 22.44], [1.71, 1.91, 22.76], [1.71, 5.45, 23.18], [3.85, 1.31, 23.32], [6.41, 1.31, 23.32], [2.97, 3.62, 23.65], [0.45, 3.61, 23.65], [5.12, 7.15, 23.68], [5.13, 3.05, 24.17], [2.97, 6.91, 24.44], [0.43, 6.9, 24.46], [5.13, 5.21, 24.87], [1.71, 1.54, 25.15], [5.13, 0.84, 25.51], [1.71, 5.02, 25.71], [3.85, 3.25, 26.06], [6.41, 3.25, 26.06], [1.71, 7.24, 26.28], [1.71, 3.11, 26.92], [3.75, 6.52, 26.86], [6.51, 6.5, 26.94], [2.94, 1.12, 27.49], [0.47, 1.13, 27.49], [5.12, 4.62, 27.47], [5.13, 0.51, 27.69], [3.05, 4.26, 28.23], [0.36, 4.22, 28.24], [5.1, 2.54, 28.42], [5.02, 6.39, 28.96], [5.82, 0.61, 40.87], [4.66, 2.54, 39.4], [0.09, 2.54, 37.96], [5.76, 0.61, 35.18], [4.59, 2.54, 33.88], [3.43, 0.61, 32.37], [5.71, 0.63, 31.13], [5.82, 4.47, 40.87], [4.66, 6.39, 39.4], [0.09, 6.39, 37.96], [5.75, 4.47, 35.19], [4.58, 6.39, 33.88], [3.42, 4.47, 32.38], [5.68, 4.45, 31.14], [2.41, 2.54, 40.87], [1.25, 4.47, 39.4], [3.5, 4.47, 37.96], [2.34, 2.54, 35.18], [1.17, 4.48, 33.9], [0.04, 2.55, 32.4], [2.26, 2.54, 31.08], [2.41, 6.39, 40.87], [1.25, 0.61, 39.4], [3.5, 0.61, 37.96], [2.34, 6.39, 35.2], [1.19, 0.6, 33.89], [0.02, 6.39, 32.39], [2.26, 6.39, 31.09]], "relaxed_positions_A": [[1.71, 5.77, 7.13], [1.71, 2.04, 7.67], [3.79, 0.32, 7.9], [6.47, 0.32, 7.9], [1.71, 4.05, 8.47], [1.71, 7.63, 8.57], [3.89, 3.42, 8.69], [6.36, 3.42, 8.69], [3.09, 5.75, 9.25], [0.33, 5.75, 9.25], [5.13, 1.41, 9.24], [5.13, 4.99, 9.87], [2.98, 1.25, 10.09], [0.44, 1.25, 10.08], [5.13, 7.21, 10.48], [1.71, 3.67, 10.66], [5.13, 2.98, 11.03], [1.71, 7.03, 11.36], [3.86, 5.31, 11.7], [6.39, 5.31, 11.7], [1.71, 1.48, 11.96], [1.71, 5.08, 12.47], [3.86, 0.91, 12.51], [6.39, 0.91, 12.51], [2.99, 3.23, 12.87], [0.43, 3.23, 12.87], [5.13, 6.76, 12.94], [5.13, 2.6, 13.39], [2.99, 6.51, 13.72], [0.43, 6.51, 13.72], [5.13, 4.8, 14.11], [1.71, 1.16, 14.26], [5.13, 0.53, 14.72], [1.71, 4.6, 14.87], [3.85, 2.89, 15.27], [6.4, 2.89, 15.27], [1.71, 6.79, 15.59], [1.71, 2.63, 16.04], [3.85, 6.17, 16.11], [6.4, 6.17, 16.11], [2.99, 0.78, 16.46], [0.43, 0.78, 16.46], [5.13, 4.32, 16.53], [5.13, 0.16, 16.98], [2.99, 4.06, 17.3], [0.43, 4.06, 17.3], [5.13, 2.35, 17.7], [1.71, 6.43, 17.85], [5.13, 5.79, 18.31], [1.71, 2.16, 18.46], [3.85, 0.45, 18.85], [6.4, 0.45, 18.85], [1.71, 4.35, 19.18], [1.71, 0.19, 19.63], [3.85, 3.72, 19.7], [6.4, 3.72, 19.7], [2.99, 6.05, 20.05], [0.43, 6.05, 20.05], [5.13, 1.88, 20.12], [5.13, 5.42, 20.57], [2.99, 1.62, 20.89], [0.43, 1.62, 20.89], [5.13, 7.62, 21.28], [1.71, 3.98, 21.44], [5.13, 3.35, 21.89], [1.71, 7.42, 22.05], [3.85, 5.71, 22.44], [6.4, 5.71, 22.44], [1.71, 1.91, 22.76], [1.7, 5.45, 23.21], [3.85, 1.3, 23.3], [6.41, 1.29, 23.3], [2.98, 3.61, 23.63], [0.44, 3.6, 23.63], [5.12, 7.14, 23.69], [5.13, 3.01, 24.18], [2.96, 6.92, 24.43], [0.43, 6.9, 24.46], [5.13, 5.19, 24.85], [1.71, 1.54, 25.12], [5.13, 0.84, 25.5], [1.7, 5.01, 25.66], [3.83, 3.24, 26.02], [6.41, 3.25, 26.03], [1.71, 7.24, 26.28], [1.7, 3.1, 26.91], [3.76, 6.52, 26.81], [6.51, 6.51, 26.91], [2.94, 1.12, 27.46], [0.46, 1.13, 27.46], [5.11, 4.62, 27.44], [5.12, 0.49, 27.7], [3.04, 4.29, 28.17], [0.36, 4.24, 28.19], [5.08, 2.55, 28.35], [5.0, 6.37, 28.91], [6.0, 0.62, 40.76], [4.84, 2.54, 39.29], [0.26, 2.54, 37.85], [5.78, 0.62, 35.11], [4.6, 2.55, 33.83], [3.48, 0.61, 32.3], [5.76, 0.64, 31.12], [6.0, 4.47, 40.76], [4.84, 6.4, 39.29], [0.26, 6.4, 37.85], [5.77, 4.47, 35.12], [4.6, 6.4, 33.84], [3.46, 4.48, 32.32], [5.74, 4.45, 31.13], [2.58, 2.54, 40.76], [1.42, 4.47, 39.29], [3.68, 4.47, 37.85], [2.36, 2.55, 35.13], [1.19, 4.48, 33.88], [0.1, 2.55, 32.37], [2.3, 2.54, 31.03], [2.58, 6.4, 40.76], [1.42, 0.62, 39.29], [3.68, 0.62, 37.85], [2.37, 6.4, 35.14], [1.21, 0.61, 33.86], [0.08, 6.39, 32.34], [2.3, 6.4, 31.01]], "largest_force_eV_per_A": 0.048}, "notes_on_the_results": {"warnings": ["YF₃'s bare levels, and so the dipole, are those of its partly filled plane, and may be far from a real surface's. So may the line-up, where the crystals hardly bond."]}, "run_times": ["structure search with the learned potential PET-MAD and D3 (124 atoms): 251 s on 16 vCPUs (AMD EPYC).", "r²SCAN+rVV10 potentials and edges of a bulk crystal in our DFT code (16 atoms): 5 s on 16 vCPUs (AMD EPYC).", "HSE06 band edges of a bulk crystal in our DFT code (16 atoms): 9 s on 16 vCPUs (Intel Xeon).", "r²SCAN+rVV10 relaxation of a slab in our DFT code, 5 runs (28 to 124 atoms): 32 to 918 s each on 16 vCPUs (Intel Xeon).", "r²SCAN+rVV10 single point of a slab in our DFT code, 5 runs (28 to 124 atoms): 47 to 264 s each on 16 vCPUs (Intel Xeon)."]}